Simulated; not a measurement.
{"material": "amorphous Si₆₄Sc₂₇Sr₉ oxynitride with 32% N", "family": "silicate, aluminate and oxynitride glasses", "design": {"Al": 0, "Mg": 0, "Sr": 9, "La": 0, "Y": 0, "Sc": 27, "Ta": 0, "Ti": 0, "nitrogen": 32}, "nominal_atomic_percent": {"Si": 25.3, "Sc": 10.67, "Sr": 3.56, "O": 41.12, "N": 19.35}, "method": "One small cell of this glass, which a learned potential quenched from the melt. r²SCAN in the DFT code relaxed the atoms without spin, in a cell whose volume the potential had set, and HSE06 was run on the result. A gap lies between a cell's highest filled and lowest empty levels at Γ, so tail and defect states count. The formation energy is from the elements' crystals and O₂ and N₂ molecules, with no correction. The quench is many orders of magnitude faster than any real melt's, and the glass has no hydrogen or pores, so a deposited film may be denser or lighter. This composition may crystallise, unmix or lose nitrogen when it is really melted.", "check_against_measurements": "None of these values has been checked against measurements.", "atoms_in_the_cell": {"N": 15, "O": 34, "Sc": 9, "Si": 20, "Sr": 3}, "shows_crystalline_order": false, "formation_energy_ev_per_atom": -2.553, "r2scan_gap_ev": 3.784, "hse06_gap_ev": 4.818, "relaxation": {"converged": true, "steps": 7, "energy_change_ev": -0.142, "largest_force_left_ev_per_angstrom": 0.04}, "structure_from_the_learned_potential": {"cubic_cell_side_angstrom": 10.159, "positions_angstrom": {"N": [[1.663, 8.628, 7.67], [5.268, 2.863, 2.671], [7.148, 2.314, 0.479], [9.647, 3.051, 6.17], [9.042, 5.728, 4.251], [7.169, 3.725, 4.973], [0.918, 0.482, 9.583], [7.34, 3.162, 7.913], [4.805, 0.791, 0.769], [0.986, 1.149, 6.879], [8.436, 4.828, 0.776], [4.547, 4.595, 4.778], [6.659, 6.344, 5.654], [9.236, 7.521, 6.442], [0.965, 3.358, 8.84]], "O": [[1.634, 3.778, 3.691], [3.189, 5.415, 1.939], [10.09, 1.037, 4.317], [8.638, 2.903, 2.756], [9.841, 2.31, 0.815], [6.985, 0.61, 2.579], [8.053, 1.208, 6.071], [2.153, 3.715, 6.604], [5.308, 9.169, 4.392], [9.448, 8.46, 8.977], [2.593, 9.297, 4.602], [6.679, 5.612, 2.97], [4.515, 3.064, 9.318], [5.237, 1.901, 5.28], [2.43, 7.388, 2.899], [4.2, 9.543, 6.606], [9.032, 9.697, 1.05], [3.26, 0.584, 8.717], [2.374, 2.256, 0.834], [8.506, 0.773, 8.828], [4.705, 5.571, 7.46], [5.732, 5.182, 0.525], [7.44, 6.317, 8.276], [3.011, 5.968, 9.731], [0.423, 6.252, 8.393], [5.905, 0.985, 8.444], [3.959, 7.079, 5.442], [6.751, 8.633, 7.103], [1.478, 9.924, 2.388], [3.379, 8.22, 0.715], [0.141, 8.242, 4.026], [0.92, 6.828, 0.918], [1.268, 6.21, 5.305], [7.505, 7.199, 1.004]], "Sc": [[9.354, 6.613, 0.03], [9.044, 0.808, 2.559], [6.052, 0.126, 6.11], [9.924, 3.867, 4.07], [2.091, 5.11, 8.21], [2.722, 0.07, 0.854], [6.179, 4.765, 8.697], [4.097, 3.85, 1.1], [2.699, 5.473, 4.01]], "Si": [[7.42, 5.4, 4.441], [7.546, 7.233, 6.902], [7.069, 5.676, 1.366], [0.914, 2.893, 7.229], [9.997, 6.91, 4.998], [1.039, 2.221, 10.062], [1.726, 0.075, 8.064], [1.593, 8.681, 3.426], [2.546, 6.753, 1.082], [9.737, 1.292, 5.847], [4.572, 1.429, 9.337], [5.006, 5.815, 5.855], [0.233, 7.751, 7.735], [5.551, 3.237, 4.36], [8.488, 3.217, 1.15], [6.023, 1.638, 1.725], [7.274, 1.824, 8.969], [9.473, 9.948, 9.704], [7.89, 2.964, 6.338], [3.995, 8.718, 5.232]], "Sr": [[4.189, 7.939, 8.467], [2.765, 1.845, 4.692], [5.862, 8.635, 2.085]]}}, "structure_relaxed_by_dft": {"cubic_cell_side_angstrom": 10.159, "positions_angstrom": {"N": [[1.672, 8.644, 7.687], [5.27, 2.86, 2.665], [7.15, 2.283, 0.478], [9.654, 3.074, 6.153], [9.069, 5.73, 4.271], [7.19, 3.727, 4.946], [0.916, 0.499, 9.575], [7.333, 3.15, 7.9], [4.797, 0.779, 0.777], [0.992, 1.171, 6.868], [8.444, 4.818, 0.793], [4.542, 4.588, 4.779], [6.663, 6.355, 5.644], [9.246, 7.537, 6.458], [0.99, 3.356, 8.832]], "O": [[1.596, 3.803, 3.711], [3.19, 5.403, 1.935], [10.078, 1.041, 4.301], [8.599, 2.856, 2.736], [9.838, 2.308, 0.8], [6.948, 0.589, 2.603], [8.059, 1.215, 6.046], [2.155, 3.721, 6.583], [5.288, 9.143, 4.395], [9.466, 8.458, 9.001], [2.58, 9.27, 4.622], [6.695, 5.614, 2.964], [4.511, 3.072, 9.325], [5.252, 1.888, 5.251], [2.42, 7.364, 2.904], [4.202, 9.558, 6.595], [9.029, 9.734, 1.055], [3.258, 0.604, 8.722], [2.372, 2.264, 0.841], [8.504, 0.756, 8.815], [4.716, 5.589, 7.456], [5.746, 5.155, 0.522], [7.419, 6.316, 8.256], [3.001, 5.991, 9.728], [0.457, 6.264, 8.398], [5.896, 0.984, 8.456], [3.959, 7.078, 5.471], [6.752, 8.645, 7.069], [1.533, 9.887, 2.382], [3.392, 8.212, 0.736], [0.137, 8.243, 4.012], [0.915, 6.806, 0.938], [1.3, 6.27, 5.327], [7.482, 7.192, 0.99]], "Sc": [[9.38, 6.582, 0.041], [8.981, 0.8, 2.574], [6.027, 0.107, 6.08], [9.881, 3.847, 4.058], [2.123, 5.1, 8.232], [2.702, 0.041, 0.842], [6.178, 4.766, 8.688], [4.085, 3.848, 1.119], [2.667, 5.476, 4.024]], "Si": [[7.436, 5.419, 4.436], [7.548, 7.245, 6.895], [7.077, 5.67, 1.361], [0.914, 2.92, 7.214], [10.016, 6.924, 5.012], [1.044, 2.235, 10.068], [1.734, 0.096, 8.06], [1.599, 8.659, 3.435], [2.55, 6.742, 1.092], [9.739, 1.321, 5.83], [4.57, 1.443, 9.35], [5.017, 5.817, 5.845], [0.245, 7.762, 7.753], [5.563, 3.243, 4.355], [8.486, 3.203, 1.135], [6.017, 1.626, 1.719], [7.274, 1.813, 8.961], [9.475, 9.95, 9.711], [7.893, 2.962, 6.326], [3.978, 8.705, 5.24]], "Sr": [[4.209, 7.945, 8.477], [2.771, 1.889, 4.744], [5.827, 8.619, 2.078]]}}, "run_times": ["a learned potential's quench at 7 K/ps in LAMMPS, 4 melts to a run, 4 runs (399 to 400 atoms): 4,029 to 4,120 s each on 4 vCPUs (AMD EPYC).", "a learned potential's quench of 6 small cells in LAMMPS (81 atoms): 206 s on 4 vCPUs (AMD EPYC).", "r²SCAN relaxation, 6 runs (78 to 81 atoms): 35 to 63 s each on 16 vCPUs (Intel Xeon).", "r²SCAN single point, 6 runs (78 to 81 atoms): 7 to 12 s each on 16 vCPUs (Intel Xeon).", "HSE06 single point, 6 runs (78 to 81 atoms): 19 to 36 s each on 16 vCPUs (Intel Xeon)."]}